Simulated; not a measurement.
{"series": "Adsorption of EtOH on hydroxylated Al₂O₃", "what_changes": "its form and face", "about": "These values are gathered from the members' own records, and the series may have further members that aren't given here. A pair of members is compared in the methods that have both. The methods disagree on it if two put it in opposite orders, each by more than any stated margin, and it's otherwise too close to tell if one is within that margin. Signs are counted likewise. A percentage is null where the mean size is within the margin. Agreement between methods doesn't show that they're right.", "quantities": [{"quantity": "adsorption energy, in eV", "methods_and_checks": ["Plane-wave PAW DFT, with one adsorbate in a periodic slab's cell. A learned potential proposed the poses, r²SCAN+rVV10 relaxed the best, and the other functionals took its lowest structure, which they relaxed again on metals and left as it was elsewhere, so another form may be lower in them. Each value is for the lowest structure found in which the adsorbate stays whole, counted from the clean slab and the free adsorbate, and is negative for binding. A member that reacted in every start, or in effect in its lowest structure, is missing. Reactions weren't searched for and no barrier was calculated, so a member with no remark on a lower product may be only metastable too. Members can also differ in their cell, as each one's coverage shows, and unlike surfaces in their slab's thickness and in how fully they're ended."], "members": [{"member": "hydroxylated α-Al₂O₃(0001), with 15.3 bridging OH per nm²", "note": "0.7 per nm²; hydrogen-bonded; its class is unchecked against measurements", "r²SCAN+rVV10": -0.78, "rev-vdW-DF2": -0.73, "RPBE-D3": -0.72, "HSE06-D3": -0.78, "ωB97M-V": -0.74}, {"member": "hydroxylated α-Al₂O₃(1-102), with 4.1 terminal OH and 4.1 bridging OH per nm²", "note": "0.8 per nm²; O bonded to the surface's Al at 1.93 Å, hydrogen-bonded; counted from a metastable form of the clean slab; its class is unchecked against measurements", "r²SCAN+rVV10": -1.9, "rev-vdW-DF2": -1.65, "RPBE-D3": -1.58, "HSE06-D3": -1.81, "ωB97M-V": -1.87}, {"member": "amorphous Al₂O₃ with 7.2 OH per nm²", "note": "0.9 per nm²; O bonded to the surface's Al at 1.97 Å; counted from a metastable form of the clean slab; its class is unchecked against measurements", "r²SCAN+rVV10": -1.16, "rev-vdW-DF2": -1.03, "RPBE-D3": -0.97, "HSE06-D3": -1.08, "ωB97M-V": -1.18}], "agreement": {"margin": 0.05, "all methods": {"on_each_member's_sign": {"agree": 3, "disagree": 0}, "on_each_pair's_order": {"agree": 3, "disagree": 0}}, "rev-vdW-DF2 against r²SCAN+rVV10": {"on_each_member's_sign": {"agree": 3, "disagree": 0}, "on_each_pair's_order": {"agree": 3, "disagree": 0}, "mean_difference": 0.143, "mean_absolute_difference_as_percent_of_the_mean_size": 11.2, "mean_absolute_difference_in_changes_between_members_as_percent_of_their_mean_size": 17.9}, "RPBE-D3 against r²SCAN+rVV10": {"on_each_member's_sign": {"agree": 3, "disagree": 0}, "on_each_pair's_order": {"agree": 3, "disagree": 0}, "mean_difference": 0.19, "mean_absolute_difference_as_percent_of_the_mean_size": 14.8, "mean_absolute_difference_in_changes_between_members_as_percent_of_their_mean_size": 23.2}, "HSE06-D3 against r²SCAN+rVV10": {"on_each_member's_sign": {"agree": 3, "disagree": 0}, "on_each_pair's_order": {"agree": 3, "disagree": 0}, "mean_difference": 0.0567, "mean_absolute_difference_as_percent_of_the_mean_size": 4.4, "mean_absolute_difference_in_changes_between_members_as_percent_of_their_mean_size": 8.0}, "ωB97M-V against r²SCAN+rVV10": {"on_each_member's_sign": {"agree": 3, "disagree": 0}, "on_each_pair's_order": {"agree": 3, "disagree": 0}, "mean_difference": 0.0167, "mean_absolute_difference_as_percent_of_the_mean_size": 2.3, "mean_absolute_difference_in_changes_between_members_as_percent_of_their_mean_size": 5.4}}}]}